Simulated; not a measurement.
{"formula": "Pd3In8Ga", "space_group": "Pm-3m", "property": "Bader charges", "method": {"name": "r²SCAN, with Bader's analysis of the density", "program": "our DFT code", "known_error": "In our tests on over 100 crystals, our DFT code's and VASP's mean charges of an element differed by 0.01 e in the median, and by about 0.3 e at most, in perchlorates, where our DFT code's match a calculation with all the electrons."}, "notes": ["A Bader charge is not an oxidation state: in a salt it's usually smaller, and in an alloy it also counts how the atoms share the space.", "Our own script averages the atoms' charges, and gives any maximum of the density on a bond between two like atoms of a non-metal or metalloid to those atoms.", "Electrons between the atoms, as in an electride, count as an atom's unless the density has a maximum there."], "values": {"mean_charges_e": {"Pd": -0.91, "In": 0.4, "Ga": -0.46}, "mean_basin_volumes_Å3": {"Pd": 22.2, "In": 22.5, "Ga": 21.1}}, "structure": {"cell": {"a": 6.445}, "sites": [["Pd", "3c", 0, 0.5, 0.5], ["In", "8g", 0.2543, 0.2543, 0.2543], ["Ga", "1a", 0, 0, 0]], "relaxed_in": "r²SCAN", "starting_structure": "a guess, made by putting other elements into another crystal's structure, and relaxing or resizing it with learned potentials"}, "ground_state": {"method": "r²SCAN", "program": "our DFT code", "energy_above_hull_meV_per_atom": 0, "magnetic_order": "none"}, "run_times": {"this_property": ["Our DFT code, r²SCAN single point with Bader charges (12 atoms, 500 k-points): 25 s on 4 vCPUs (AMD EPYC)."]}}